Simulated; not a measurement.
{"formula": "FrCuCmS3", "space_group": "Cmcm", "property": "magnetic ground state among collinear orders", "method": {"name": "r²SCAN+rVV10", "program": "dft", "known_error": "On compounds of Ce, Yb and the actinides in our tests, it told rightly whether a magnet has a net moment or is an antiferromagnet in 29 of 41, and gave moments to 30 of 43 that have no magnetic order."}, "notes": ["The moments are spins alone, and a site's is that within a sphere whose radius is about 0.4 of its atom's shortest bond.", "A label such as S1 counts that element's sites, in the structure's order.", "The values with spin–orbit coupling rest on a further run, with no atom moved and the spins started along c. All the others leave it out.", "The polarisation is averaged over about 0.1 eV.", "Nearly all the compounds of Cm and Fr from which the hull is built are copies of like elements' compounds, so a missing competing phase is likelier than usual."], "caution": "Some of these results are doubtful; see the notes after them.", "structure": {"cell": {"a": 3.998, "b": 15.282, "c": 10.603}, "sites": [["Fr", "4c", 0, 0.2644, 0.25], ["Cu", "4c", 0, 0.5427, 0.25], ["Cm", "4a", 0, 0, 0], ["S", "4c", 0, 0.9594, 0.25], ["S", "8f", 0, 0.384, 0.5619]], "relaxed_in": "r²SCAN+rVV10", "starting_structure": "a guess, made by putting other elements into another crystal's structure, with its cell estimated from like compounds, by learned potentials and a fit to DFT's volumes"}, "values": {"magnetic_order": "ferrimagnetic", "kind_of_order_is_decided_in_this_method": false, "net_moment_μB_per_formula_unit": 6.0, "magnetisation_T": 0.43, "site_moments_μB": {"Cu": -0.29, "Cm": 6.54, "S1": -0.16, "S2": -0.12}, "spin_polarisation_at_fermi_level_percent": 100, "whole_band_gap_of_the_insulating_spin_eV": 2.61, "with_spin_orbit": {"sizes_of_spin_moments_μB": {"Cu": 0.28, "Cm": 6.34, "S": 0.13}, "net_spin_moment_μB_per_formula_unit": 5.84}, "without_it_on_the_same_k_points": {"sizes_of_spin_moments_μB": {"Cu": 0.29, "Cm": 6.54, "S": 0.14}, "net_spin_moment_μB_per_formula_unit": 6.0}, "list_of_orders": [{"order": "parallel spins on Cm with Cu opposed", "energy_meV_per_magnetic_atom": 0}, {"order": "spins opposed in none of the Cm–Cm pairs at 4.00 Å, none at 5.30 Å and all at 7.90 Å", "energy_meV_per_magnetic_atom": 2.3}, {"order": "spins opposed in none of the Cm–Cm pairs at 4.00 Å, half at 5.30 Å and none at 7.90 Å", "energy_meV_per_magnetic_atom": 55}, {"order": "spins opposed in none of the Cm–Cm pairs at 4.00 Å, half at 5.30 Å and all at 7.90 Å", "energy_meV_per_magnetic_atom": 57}, {"order": "spins opposed in none of the Cm–Cm pairs at 4.00 Å, all at 5.30 Å and none at 7.90 Å", "energy_meV_per_magnetic_atom": 100}]}, "ground_state": {"method": "r²SCAN+rVV10", "program": "dft", "energy_above_hull_meV_per_atom": 17}, "notes_on_the_results": {"notes": ["By their coarse meshes of k-points, the list's energies can be several meV off.", "The magnetic order is undecided, since the lowest states are too close to rank with confidence. One of them has opposed spins and no net moment, and the values are for another. The pairs that S bridges at over 140° are Cm–S–Cm at 5.30 Å (154°), all parallel.", "This is the lowest state found from nine collinear starts. The list's distances and energies, per Cm, are from rougher runs with fewer k-points, on the structure relaxed from parallel spins. With the full k-points, and relaxed only where that promised a gain, the best other state whose large spins aren't parallel lies 3.5 meV per Cm higher. The list leaves out further states, from +102 up.", "It is a half-metal, with its gap in the minority spin.", "r²SCAN+rVV10 can choose the wrong magnetic order in a metal."]}}